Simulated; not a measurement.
{"formula": "FrVTe2", "space_group": "C2/c", "property": "orbital make-up of the electronic states", "method": {"name": "r²SCAN+rVV10, with Löwdin's projections of the states", "program": "our DFT code", "known_error": "In our tests on 61 crystals, our DFT code and VASP agreed within 0.05 eV on a centre and 1 point on a share nine times in ten, but another choice of orbitals often changes a share by 10 to 60% of itself, and typically moves a centre by 0.1 eV, or by 0.3 for an early metal's d and 0.7 for a metal's p."}, "notes": ["Our DFT code projects the states on free atoms' orbitals, made orthogonal by Löwdin's method, and our own script averages over energy, so counts and shares are approximate.", "A shell's centre is the mean energy of the middle 80% of its filled states, over all its element's atoms, and its marks are the means around their 10% and 90% points. Its count includes its share of the bonds, so a formally empty shell has one too.", "Energies are from the valence-band top, and states are counted down to −17 eV. A shell may have gaps between its marks, so its centre is a mean and needn't be a level. Weight in a distant band can pull a mark far out, and the centre too.", "The shares of the highest filled and the lowest empty state are means over any states that are degenerate with them. Those within 0.3 eV can differ, since a flatter band nearby can outweigh that state.", "The rest of the states lies in shells that aren't named, such as most elements' outer s, or in no orbital, as between the atoms. Most metals' empty p shells aren't projected on, so their neighbours' counts and shares take in part of that weight.", "These states are calculated without spin–orbit coupling, which would split Te 5p.", "The remaining notes are on the crystal's structure and ground state.", "Nearly all the compounds of Fr from which the hull is built are copies of like elements' compounds, so a missing competing phase is likelier than usual.", "r²SCAN+rVV10 can choose the wrong magnetic order, or give one to a crystal that really has none."], "caution": "The crystal's structure or ground state is in some doubt; see the notes after the results.", "structure": {"cell": {"a": 8.114, "b": 13.666, "c": 6.408, "beta": 113.88}, "sites": [["Fr", "4e", 0, 0.1413, 0.25], ["V", "4e", 0, 0.4955, 0.25], ["Te", "8f", 0.1905, 0.3887, 0.0937]], "relaxed_in": "r²SCAN+rVV10", "starting_structure": "a guess, made by putting other elements into another crystal's structure, with its cell estimated from like compounds, by learned potentials and a fit to DFT's volumes"}, "values": {"filled_shells": {"V 3d": {"electrons_per_atom": 3.8, "centre_eV": -2.02, "lower_mark_eV": -3.7, "upper_mark_eV": -0.5}, "Te 5s": {"electrons_per_atom": 1.8, "centre_eV": -11.21, "lower_mark_eV": -11.6, "upper_mark_eV": -9.9}, "Te 5p": {"electrons_per_atom": 4.7, "centre_eV": -2.67, "lower_mark_eV": -3.9, "upper_mark_eV": -1.6}}, "shares_within_0.3_eV_of_the_valence_band_top_percent": {"V 3d": 59, "Te 5p": 37, "the rest": 4}, "shares_within_0.3_eV_of_the_conduction_band_bottom_percent": {"V 3d": 70, "Te 5p": 25, "the rest": 5}, "shares_of_the_highest_filled_state_percent": {"V 3d": 49, "Te 5p": 48, "the rest": 2}, "shares_of_the_lowest_empty_state_percent": {"V 3d": 62, "Te 5p": 30, "the rest": 7}, "other_spins_edge_below_the_valence_band_top_eV": 1.06, "other_spins_edge_above_the_conduction_band_bottom_eV": 0.66, "top_and_bottom_have_opposite_spins": false}, "ground_state": {"method": "r²SCAN+rVV10", "program": "our DFT code", "energy_above_hull_meV_per_atom": 47, "magnetic_order": "ferromagnetic", "kind_of_order_is_decided_in_this_method": false}, "notes_on_the_results": {"notes": ["The remaining notes are on the crystal's structure and ground state.", "The magnetic order is undecided, since the lowest states are too close to rank with confidence.", "The gap depends on the order: in r²SCAN+rVV10 and on the same k-points, another state, with opposed spins and no net moment, has a gap of 0.26 eV.", "Calculated moments can open a gap as narrow as this crystal's in one that is really a metal, as r²SCAN's do in TaSe₂, though a real gap may also be wider."]}, "run_times": {"this_property": ["Our DFT code, r²SCAN+rVV10 single point with density of states (8 atoms, 6×6×6 k-mesh, 810-point k-mesh for the density of states, spin-polarised): 2.9 min on 16 vCPUs (Intel Xeon)."]}}